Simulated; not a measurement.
{"property": "local vibrational modes of a defect", "host": "wurtzite GaN", "formula": "GaN", "defect": "Mn on a site of Ga paired with P on a site of N", "symbol": "Mn_Ga–P_N", "charge": "+2", "space_group_of_the_host": "P6_3mc", "series": ["Local modes of P on a site of N paired with another defect, in wurtzite GaN", "Local modes of Mn_Ga–P_N in wurtzite GaN, by charge", "Local modes of Mn_Ga–P_N(+2) across hosts"], "method": "Every value is calculated by DFT, and not measured, in the plane-wave PAW program VASP 6.6.1, and is in the meta-GGA r²SCAN unless it's under another method's name. The cell has 72 sites, on the lattice of r²SCAN in our DFT code, with one mean-value k-point, a cutoff of 500 eV and the PAW files Ga_d_GW, Mn_pv, N_GW_new and P_GW. Its charge has a uniform background, and its forces no correction for that. Each run began with a rough one in PBEsol, from neutral atoms, whose mismatch in charge can set off a BRMIX warning there. The form and spin that it starts from were the lowest at this charge in HSE06, in a search of many sites, shapes and spins in our DFT code, on an earlier build, in which this charge is stable for some Fermi levels. That leaves out states whose carrier spreads into the host's bands. Such a search misses a lower form in about 4% of cases. r²SCAN relaxed that start, and moved the light atom (P#1) by ±0.02 Å along three axes. The other force constants began as the perfect supercell's in r²SCAN, with guessed springs for new bonds. Those that a local mode needs were then calculated, by further moves along it, until at least 95% of it lay along calculated moves. That analysis is by our own code. To compare methods, the screened hybrid HSE06 and the GGAs PBEsol and RPBE were each set to relax the defect in that cell, and to move it there along the highest of those modes, up to three (only the highest of a degenerate set), allowing for a small change in their shape. All keep that one lattice. Each method's own would change its values. There is no dispersion term, spin–orbit coupling, temperature or zero-point expansion of the lattice.", "lab_check": "For modes of heavier atoms, r²SCAN passed a check against 45 measured lines in semiconductors, with none in an oxide. It found no mode for one. Its harmonic values of the rest were 2.0% off on average and 9% at worst, and its changes between defects in one host were 8% off, with the right sign in 269 of the 270 that were over 3%. HSE06 was about 2% off, and PBEsol and RPBE 3 to 4% too low. Over both H and heavier atoms, 45 isotope shifts were 4.6% off. Most of the measured lines were read in abstracts, reviews and tables, and no mode in a gap of the host's bands was among them.", "known_error": "In 95 defects in oxides, nitrides and other crystals with wide gaps, a cell of about twice this size changed local modes by 0.5% on average and 2.6% at most, but for one that relaxed otherwise. A 2×2×2 k-mesh changed those of about 120 defects by 0.2% on average and 3% at most. Harder PAW files at 950 eV changed 115 defects' modes by 0.5% on average and 7% at most. Moving every atom changed three defects' by at most 0.2%. A mode near a band's edge can count as local in one cell and not in another, and one can be missed if it's weakly localised, above all in a gap, or if it lies mostly on a displaced neighbour. Under 1,000 cm⁻¹ HSE06's values, which come from its forces, are now and then rough. ", "definitions": "A local mode here lies outside the perfect crystal's phonon bands (over 1% above their top, or in a gap and 2.5% clear of them), and has at least 30% of its kinetic energy on the light atoms and their neighbours. The defect's other atoms may have modes of their own, which are given apart, and only where they were calculated and lie over 2% above the bands. The point group is that of the atoms within about 3 Å of the defect, to 0.05 Å. Modes that it makes degenerate are given as one, at their mean, since the cell's shape and its k-points can split them, and can lower the point group too. Wavenumbers are harmonic unless they're called anharmonic, and are for each element's commonest isotope. Whether a mode shows in infrared absorption or Raman scattering isn't calculated. A light atom's force constants and own wavenumbers are with every other atom held, along its three principal axes, and aren't lines of a spectrum. Its quartiles are those of the wavenumbers among which its kinetic energy along that axis is shared once all atoms move. Inside the host's bands these are rough, since they rest mostly on the perfect crystal's force constants, and are no sharp lines. A small v is a vacancy.", "notes": ["In the run with a net spin of 0 μB the energy stopped changing before the density was self-consistent, so that energy is rough."], "structure_in_r²SCAN": {"shape": "One Mn lies 0.37 Å from a 4-fold site of Ga, with 3 N at 1.80 to 1.81 Å and 1 P at 2.14 Å. One P lies on a 4-fold site of N, with 1 Mn at 2.14 Å and 3 Ga at 2.26 Å. Those two atoms are 2.14 Å apart.", "point_group": "C3v", "atoms_Å": {"P#1": "0.000 0.000 0.000", "Mn#2": "-0.002 0.007 -2.139", "Ga#3": "1.806 1.036 0.879", "Ga#4": "-0.003 -2.083 0.878", "Ga#5": "-1.806 1.037 0.879"}, "largest_force_left_eV/Å": 0.005}, "electrons_in_r²SCAN": {"net_spin_μB": 2, "moments_in_the_atoms'_spheres_μB": {"Mn#2": 1.99}, "least_gap_within_one_spin_at_the_k_point_eV": 1.34, "energies_of_other_net_spins_above_it_unrelaxed_eV": {"0 μB, with every electron paired (opposed spins weren't tried, and may lie lower)": 1.12, "4 μB": 1.42}}, "top_of_the_host's_phonon_bands_in_r²SCAN": "742 cm⁻¹, from the force constants of a perfect cell of 156 sites. Those lack the long-range field of the longest longitudinal optical waves, which may lie higher, or in a gap. Without that field a gap among the optical bands can also close, and a mode in it then isn't listed.", "local_modes": [{"r²SCAN_wavenumber_cm⁻¹": 461, "degeneracy": 1, "lies": "in the gap between the host's phonon bands, from 342 to 538 cm⁻¹", "motion": "It mainly stretches Mn#2–P#1.", "shares_of_its_kinetic_energy": {"P#1": 0.66, "Mn#2": 0.26}, "moves_for_a_longest_of_1": {"P#1": "0.00 -0.02 1.00", "Mn#2": "0.00 0.00 -0.47", "Ga#3": "-0.04 -0.02 -0.03", "Ga#4": "0.00 0.06 -0.04", "Ga#5": "0.04 -0.02 -0.03"}, "changes_of_bonds_with_those_moves": {"P#1–Mn#2": 1.47, "P#1–Ga#4": -0.47, "P#1–Ga#3": -0.44, "P#1–Ga#5": -0.44}, "direction_of_P#1's_move": "1° from the c axis", "by_method_cm⁻¹": {"r²SCAN": 461, "HSE06": 443, "PBEsol": 456, "RPBE": 462}, "methods'_range_as_%_of_their_mean": 4.2}, {"r²SCAN_wavenumber_cm⁻¹": 420, "degeneracy": 2, "split_in_this_cell_into_cm⁻¹": [420, 420], "lies": "in the gap between the host's phonon bands, from 342 to 538 cm⁻¹", "shares_of_its_kinetic_energy": {"P#1": 0.75, "Ga#5": 0.07, "Ga#3": 0.07, "Ga#4": 0.07}, "by_method_cm⁻¹": {"r²SCAN": 420, "HSE06": 422, "PBEsol": 400, "RPBE": 413}, "methods'_range_as_%_of_their_mean": 5.2}], "light_atoms_in_r²SCAN": [{"atom": "P#1", "neighbours_Å": {"Mn#2": 2.139, "Ga#4": 2.26, "Ga#3": 2.26, "Ga#5": 2.261}, "principal_axes": [{"axis": "0.00 -0.03 1.00", "force_constant_eV/Å²": 19.5, "own_wavenumber_cm⁻¹": 414, "quartiles_cm⁻¹": [300, 460, 460]}, {"axis": "0.52 0.85 0.02", "force_constant_eV/Å²": 16.9, "own_wavenumber_cm⁻¹": 385, "quartiles_cm⁻¹": [420, 420, 420]}, {"axis": "0.85 -0.52 -0.02", "force_constant_eV/Å²": 16.8, "own_wavenumber_cm⁻¹": 384, "quartiles_cm⁻¹": [420, 420, 420]}]}], "bonds_by_method_Å": {"P#1–Mn#2": {"r²SCAN": 2.139, "HSE06": 2.164, "PBEsol": 2.122, "RPBE": 2.127}}, "host_crystal": {"primitive_cell_Å": ["3.1839 0.0000 0.0000", "-1.5920 2.7574 0.0000", "0.0000 0.0000 5.1846"], "supercell_matrices": {"72 sites": [[-2, 1, 1], [2, -1, 1], [3, 3, 1]]}}, "run_times": ["r²SCAN relaxation, force constants and local modes, in VASP, in the small cell (72 atoms): 3,687 s on 16 vCPUs (AMD EPYC).", "HSE06 relaxation and displacements, in VASP, in the small cell (72 atoms): 8,210 s on 32 vCPUs (AMD EPYC).", "PBEsol relaxation and displacements, in VASP, in the small cell (72 atoms): 803 s on 16 vCPUs (AMD EPYC).", "RPBE relaxation and displacements, in VASP, in the small cell (72 atoms): 818 s on 16 vCPUs (AMD EPYC).", "r²SCAN single point at another spin, in VASP, in the small cell, 2 runs (72 atoms): 253 to 792 s each on 16 vCPUs (Intel Xeon)."]}